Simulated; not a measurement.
{"formula": "Cs2NaYAt6", "space_group": "Fm-3m", "property": "orbital make-up of the electronic states", "method": {"name": "r²SCAN+rVV10, with Löwdin's projections of the states", "program": "our DFT code", "known_error": "In our tests on 61 crystals, our DFT code and VASP agreed within 0.05 eV on a centre and 1 point on a share nine times in ten, but another choice of orbitals often changes a share by 10 to 60% of itself, and typically moves a centre by 0.1 eV, or by 0.3 for an early metal's d and 0.7 for a metal's p."}, "notes": ["Our DFT code projects the states on free atoms' orbitals, made orthogonal by Löwdin's method, and our own script averages over energy, so counts and shares are approximate.", "A shell's centre is the mean energy of the middle 80% of its filled states, over all its element's atoms, and its marks are the means around their 10% and 90% points. Its count includes its share of the bonds, so a formally empty shell has one too.", "Energies are from the valence-band top, and states are counted down to −17 eV. A shell may have gaps between its marks, so its centre is a mean and needn't be a level. Weight in a distant band can pull a mark far out, and the centre too.", "The shares of the highest filled and the lowest empty state are means over any states that are degenerate with them. Those within 0.3 eV can differ, since a flatter band nearby can outweigh that state.", "The rest of the states lies in shells that aren't named, such as most elements' outer s, or in no orbital, as between the atoms. Most metals' empty p shells aren't projected on, so their neighbours' counts and shares take in part of that weight.", "The empty d shell of Cs isn't projected on, so the other atoms' shares take in part of that weight.", "The d shell of Y is wide enough to take in part of the neighbours' states, so its weight in the filled states can be too high.", "These states are calculated without spin–orbit coupling, which would split At 6p and Cs 5p.", "The remaining notes are on the crystal's structure and ground state.", "Nearly all the compounds of At from which the hull is built are copies of like elements' compounds, so a missing competing phase is likelier than usual.", "Spin–orbit coupling, left out unless a result names it, is strong in At. In our r²SCAN tests it raised four astatides' formation energies by 0.2 eV per At atom, lowered KAtF₄'s by as much, and narrowed the astatides' gaps by up to 0.9 eV.", "The gap in r²SCAN+rVV10 is typically 20 to 30% too narrow, by our tests.", "With spin–orbit coupling a gap in r²SCAN+rVV10 is usually too narrow, so it needn't be nearer the real one than the gap without."], "structure": {"cell": {"a": 12.436}, "sites": [["Cs", "8c", 0.25, 0.25, 0.25], ["Na", "4a", 0, 0, 0], ["Y", "4b", 0.5, 0.5, 0.5], ["At", "24e", 0.2522, 0, 0]], "relaxed_in": "r²SCAN+rVV10", "starting_structure": "a guess, made by putting other elements into another crystal's structure, with its cell estimated from like compounds, by learned potentials and a fit to DFT's volumes"}, "values": {"filled_shells": {"Cs 5p": {"electrons_per_atom": 6.0, "centre_eV": -7.99, "lower_mark_eV": -8.0, "upper_mark_eV": -8.0}, "Y 4d": {"electrons_per_atom": 1.8, "centre_eV": -2.14, "lower_mark_eV": -9.4, "upper_mark_eV": -1.1}, "At 6p": {"electrons_per_atom": 5.5, "centre_eV": -1.31, "lower_mark_eV": -2.4, "upper_mark_eV": -0.4}}, "shares_within_0.3_eV_of_the_valence_band_top_percent": {"At 6p": 99, "the rest": 1}, "shares_within_0.3_eV_of_the_conduction_band_bottom_percent": {"Y 4d": 81, "At 6p": 9, "the rest": 10}, "shares_of_the_highest_filled_state_percent": {"At 6p": 100}, "shares_of_the_lowest_empty_state_percent": {"Y 4d": 80, "At 6p": 9, "the rest": 11}}, "ground_state": {"method": "r²SCAN+rVV10", "program": "our DFT code", "energy_above_hull_meV_per_atom": 24, "magnetic_order": "none"}, "notes_on_the_results": {"notes": ["The highest energy at which Cs 5p holds most of the states is −7.97 eV, and the next band begins 4.40 eV above that."]}, "run_times": {"this_property": ["Our DFT code, r²SCAN+rVV10 single point with density of states (10 atoms, 4×4×4 k-mesh, 8×8×8 k-mesh for the density of states): 27 s on 16 vCPUs (Intel Xeon)."]}}